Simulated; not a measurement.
{"property": "local vibrational modes of a defect", "host": "4H-SiC", "formula": "SiC", "defect": "Mg on a site of Si paired with vanadium (V, which isn't a vacancy) on a site of Si", "symbol": "Mg_Si–V_Si", "charge": "+1", "space_group_of_the_host": "P6_3mc", "series": ["Local modes of Mg on a site of Si paired with another defect, in 4H-SiC", "Local modes of Mg_Si–V_Si in 4H-SiC, by charge", "Local modes of Mg_Si–V_Si(+1) across hosts"], "method": "Every value is calculated by DFT, and not measured, in the plane-wave PAW program VASP 6.6.1, and is in the meta-GGA r²SCAN unless it's under another method's name. The cell has 96 sites, on the lattice of r²SCAN in our DFT code, with one mean-value k-point, a cutoff of 500 eV and the PAW files C_GW_new, Mg, Si and V_sv_GW. Its charge has a uniform background, and its forces no correction for that. Each run began with a rough one in PBEsol, from neutral atoms, whose mismatch in charge can set off a BRMIX warning there. The form and spin that it starts from were the lowest at this charge in HSE06, in a search of many sites, shapes and spins in our DFT code, on an earlier build, in which this charge is stable for some Fermi levels. That leaves out states whose carrier spreads into the host's bands. Such a search misses a lower form in about 4% of cases. r²SCAN relaxed that start, and moved the light atom (Mg#1) by ±0.02 Å along three axes. The other force constants began as the perfect supercell's in r²SCAN, with guessed springs for new bonds. Those that a local mode needs were then calculated, by further moves along it, until at least 95% of it lay along calculated moves. That analysis is by our own code. To compare methods, the screened hybrid HSE06 and the GGAs PBEsol and RPBE were each set to relax the defect in that cell, and to move it there along the highest of those modes, up to three (only the highest of a degenerate set), allowing for a small change in their shape. All keep that one lattice. Each method's own would change its values. There is no dispersion term, spin–orbit coupling, temperature or zero-point expansion of the lattice.", "lab_check": "For modes of heavier atoms, r²SCAN passed a check against 45 measured lines in semiconductors, with none in an oxide. It found no mode for one. Its harmonic values of the rest were 2.0% off on average and 9% at worst, and its changes between defects in one host were 8% off, with the right sign in 269 of the 270 that were over 3%. HSE06 was about 2% off, and PBEsol and RPBE 3 to 4% too low. Over both H and heavier atoms, 45 isotope shifts were 4.6% off. Most of the measured lines were read in abstracts, reviews and tables, and no mode in a gap of the host's bands was among them.", "known_error": "In 95 defects in oxides, nitrides and other crystals with wide gaps, a cell of about twice this size changed local modes by 0.5% on average and 2.6% at most, but for one that relaxed otherwise. A 2×2×2 k-mesh changed those of about 120 defects by 0.2% on average and 3% at most. Harder PAW files at 950 eV changed 115 defects' modes by 0.5% on average and 7% at most. Moving every atom changed three defects' by at most 0.2%. A mode near a band's edge can count as local in one cell and not in another, and one can be missed if it's weakly localised, above all in a gap, or if it lies mostly on a displaced neighbour. Under 1,000 cm⁻¹ HSE06's values, which come from its forces, are now and then rough. ", "definitions": "A local mode here lies outside the perfect crystal's phonon bands (over 1% above their top, or in a gap and 2.5% clear of them), and has at least 30% of its kinetic energy on the light atoms and their neighbours. The defect's other atoms may have modes of their own, which are given apart, and only where they were calculated and lie over 2% above the bands. The point group is that of the atoms within about 3 Å of the defect, to 0.05 Å. Modes that it makes degenerate are given as one, at their mean, since the cell's shape and its k-points can split them, and can lower the point group too. Wavenumbers are harmonic unless they're called anharmonic, and are for each element's commonest isotope. Whether a mode shows in infrared absorption or Raman scattering isn't calculated. A light atom's force constants and own wavenumbers are with every other atom held, along its three principal axes, and aren't lines of a spectrum. Its quartiles are those of the wavenumbers among which its kinetic energy along that axis is shared once all atoms move. Inside the host's bands these are rough, since they rest mostly on the perfect crystal's force constants, and are no sharp lines. A small v is a vacancy.", "structure_in_r²SCAN": {"shape": "One Mg lies on a 4-fold site of Si, with 4 C at 2.09 to 2.15 Å. One V lies on a 4-fold site of Si, with 4 C at 1.83 to 1.97 Å. Those two atoms are 3.05 Å apart.", "point_group": "Cs", "atoms_Å": {"Mg#1": "0.000 0.000 0.000", "C#2": "-1.720 0.993 -0.640", "C#3": "1.757 0.991 -0.608", "C#4": "0.020 -2.018 -0.609", "C#5": "0.022 -0.013 2.150", "V#6": "-1.567 0.906 -2.457", "C#7": "0.059 -0.035 -3.041"}, "largest_force_left_eV/Å": 0.007}, "electrons_in_r²SCAN": {"net_spin_μB": 2, "moments_in_the_atoms'_spheres_μB": {"Mg#1": 0.05, "C#3": 0.25, "C#4": 0.25, "C#5": 0.24}, "least_gap_within_one_spin_at_the_k_point_eV": 0.62, "energies_of_other_net_spins_above_it_unrelaxed_eV": {"0 μB, with every electron paired (opposed spins weren't tried, and may lie lower)": 0.36, "4 μB": 2.05}}, "top_of_the_host's_phonon_bands_in_r²SCAN": "956 cm⁻¹, from the force constants of a perfect cell of 160 sites. Those lack the long-range field of the longest longitudinal optical waves, which may lie higher, or in a gap. Without that field a gap among the optical bands can also close, and a mode in it then isn't listed.", "local_modes": [{"r²SCAN_wavenumber_cm⁻¹": 668, "degeneracy": 1, "lies": "in the gap between the host's phonon bands, from 627 to 740 cm⁻¹", "motion": "It's mostly a motion of other atoms, with under a tenth of its kinetic energy on Mg#1.", "shares_of_its_kinetic_energy": {"C#2": 0.32, "C#4": 0.28, "Mg#1": 0.07, "C#7": 0.03}, "moves_for_a_longest_of_1": {"Mg#1": "0.17 -0.29 0.04", "C#2": "-0.83 0.48 -0.28", "C#3": "0.12 0.12 -0.06", "C#4": "0.03 0.87 0.36", "V#6": "-0.02 0.01 0.10", "C#7": "0.23 -0.16 -0.09"}, "changes_of_bonds_with_those_moves": {"Mg#1–C#2": 1.29, "Mg#1–C#3": 0.18, "Mg#1–C#4": -1.21}, "isotopes_in_r²SCAN": [{"change": "²⁶Mg in place of ²⁴Mg at Mg#1", "wavenumber_cm⁻¹": 666, "shift_cm⁻¹": -1.7}], "by_method_cm⁻¹": {"r²SCAN": 668, "HSE06": 664, "PBEsol": 653, "RPBE": 660}, "methods'_range_as_%_of_their_mean": 2.2}, {"r²SCAN_wavenumber_cm⁻¹": 665, "degeneracy": 1, "lies": "in the gap between the host's phonon bands, from 627 to 740 cm⁻¹", "motion": "It's mostly a motion of other atoms, with under a tenth of its kinetic energy on Mg#1.", "shares_of_its_kinetic_energy": {"C#3": 0.31, "C#2": 0.21, "C#4": 0.1, "Mg#1": 0.07}, "moves_for_a_longest_of_1": {"Mg#1": "-0.31 -0.09 -0.03", "C#2": "0.71 -0.36 0.24", "C#3": "0.78 0.50 -0.38", "C#4": "0.05 0.53 0.20", "C#5": "0.01 -0.02 -0.12", "V#6": "0.00 -0.01 -0.07", "C#7": "-0.16 0.06 -0.05"}, "changes_of_bonds_with_those_moves": {"Mg#1–C#2": -1.05, "Mg#1–C#3": 1.29, "Mg#1–C#4": -0.66}, "isotopes_in_r²SCAN": [{"change": "²⁶Mg in place of ²⁴Mg at Mg#1", "wavenumber_cm⁻¹": 663, "shift_cm⁻¹": -1.7}], "by_method_cm⁻¹": {"r²SCAN": 665, "HSE06": 660, "PBEsol": 647, "RPBE": 655}, "methods'_range_as_%_of_their_mean": 2.7}, {"r²SCAN_wavenumber_cm⁻¹": 657, "degeneracy": 1, "lies": "in the gap between the host's phonon bands, from 627 to 740 cm⁻¹", "motion": "It's mostly a motion of other atoms, with under a tenth of its kinetic energy on Mg#1.", "shares_of_its_kinetic_energy": {"C#5": 0.35, "C#3": 0.13, "C#7": 0.08, "C#4": 0.05, "C#2": 0.03}, "moves_for_a_longest_of_1": {"Mg#1": "-0.06 0.00 -0.06", "C#2": "-0.26 0.15 -0.08", "C#3": "0.48 0.30 -0.22", "C#4": "-0.01 -0.36 -0.15", "C#5": "-0.04 0.02 1.00", "V#6": "0.05 -0.02 0.01", "C#7": "-0.09 0.04 0.45"}, "changes_of_bonds_with_those_moves": {"Mg#1–C#2": 0.24, "Mg#1–C#3": 0.64, "Mg#1–C#4": 0.36, "Mg#1–C#5": 1.06}, "isotopes_in_r²SCAN": [{"change": "¹³C in place of ¹²C at C#5", "wavenumber_cm⁻¹": 652, "shift_cm⁻¹": -4.9}], "by_method_cm⁻¹": {"r²SCAN": 657, "HSE06": 653, "PBEsol": 642, "RPBE": 649}, "methods'_range_as_%_of_their_mean": 2.4}, {"r²SCAN_wavenumber_cm⁻¹": 647, "degeneracy": 1, "lies": "in the gap between the host's phonon bands, from 627 to 740 cm⁻¹", "motion": "It's mostly a motion of other atoms, with under a tenth of its kinetic energy on Mg#1.", "shares_of_its_kinetic_energy": {"C#5": 0.17, "C#3": 0.12, "C#4": 0.1, "C#2": 0.08, "C#7": 0.07, "Mg#1": 0.02}, "moves_for_a_longest_of_1": {"Mg#1": "-0.01 0.02 -0.26", "C#2": "0.58 -0.34 0.19", "C#3": "-0.65 -0.42 0.29", "C#4": "0.04 0.70 0.26", "C#5": "-0.05 0.02 1.00", "V#6": "-0.05 0.04 -0.04", "C#7": "-0.01 -0.01 -0.66"}, "changes_of_bonds_with_those_moves": {"Mg#1–C#2": -0.8, "Mg#1–C#3": -0.9, "Mg#1–C#4": -0.8, "Mg#1–C#5": 1.25}, "isotopes_in_r²SCAN": [{"change": "²⁶Mg in place of ²⁴Mg at Mg#1", "wavenumber_cm⁻¹": 647, "shift_cm⁻¹": -0.6}]}], "light_atoms_in_r²SCAN": [{"atom": "Mg#1", "neighbours_Å": {"C#2": 2.086, "C#3": 2.107, "C#4": 2.107, "C#5": 2.15}, "principal_axes": [{"axis": "-0.85 0.49 -0.21", "force_constant_eV/Å²": 12.5, "own_wavenumber_cm⁻¹": 377, "quartiles_cm⁻¹": [240, 310, 420]}, {"axis": "0.50 0.87 0.00", "force_constant_eV/Å²": 10.7, "own_wavenumber_cm⁻¹": 349, "quartiles_cm⁻¹": [250, 290, 370]}, {"axis": "-0.18 0.11 0.98", "force_constant_eV/Å²": 8.16, "own_wavenumber_cm⁻¹": 304, "quartiles_cm⁻¹": [210, 250, 330]}]}], "bonds_by_method_Å": {"mean from Mg#1 to C#2, C#3, C#4 and C#5": {"r²SCAN": 2.113, "HSE06": 2.12, "PBEsol": 2.113, "RPBE": 2.112}}, "host_crystal": {"primitive_cell_Å": ["3.0779 0.0000 0.0000", "-1.5390 2.6655 0.0000", "0.0000 0.0000 10.0772"], "supercell_matrices": {"96 sites": [[4, 2, 0], [-2, 2, 0], [1, 2, 1]]}}, "run_times": ["r²SCAN relaxation, force constants and local modes, in VASP, in the small cell (96 atoms): 5,983 s on 16 vCPUs (Intel Xeon).", "HSE06 relaxation and displacements, in VASP, in the small cell (96 atoms): 4,324 s on 32 vCPUs (AMD EPYC).", "PBEsol relaxation and displacements, in VASP, in the small cell (96 atoms): 713 s on 16 vCPUs (Intel Xeon).", "RPBE relaxation and displacements, in VASP, in the small cell (96 atoms): 575 s on 16 vCPUs (Intel Xeon).", "r²SCAN single point at another spin, in VASP, in the small cell, 2 runs (96 atoms): 119 to 317 s each on 16 vCPUs (Intel Xeon)."]}